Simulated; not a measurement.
{"material": "P6₃/mmc PtSn(10-11) on P4/nbm BaAl₂Te₄(100)", "family": "metals on semiconductors and insulators", "design": {"substrate": "BaAl2Te4", "film": "PtSn", "fit": 1}, "method": "One abrupt interface between two stoichiometric slabs in vacuum, at 0 K, with the film strained to the substrate. Indices are on the axes of each space group's standard setting. Each crystal was relaxed beforehand in r²SCAN+rVV10 in VASP. The learned potential PET-MAD ranked its faces and endings, and with D3 chose the arrangement, and but for magnetic metals and some other magnets set the film's thinning and inner displacements and each slab's far face, which DFT holds as they are. r²SCAN+rVV10 in our DFT code (PAW, 480 eV, dipole correction) relaxed up to 6 Å on each side of the interface, and the same atoms of each slab alone, for up to three pairs of endings. The values are those of the pair with the highest work of separation less the cost of its two cuts, which is the potential's less what the bare slabs gain in DFT. Band edges are those of the unstrained bulk crystals in HSE06, plus any spin–orbit shift from r²SCAN in VASP, lined up by the atoms' potentials in each slab's middle, and followed to the interface along any field there.", "check_against_measurements": {"summary": "The barriers were compared with published measurements on 249 pairs, whatever face was measured and with a pair's two barriers related by its measured gap, and were 0.45 eV off for electrons and 0.53 for holes (root mean square), with the largest misses on wide gaps. Their differences between two substrates under one metal beat predicting none, though for electrons only narrowly without the gaps of over 5 eV, but those between two metals on one substrate didn't: they were 0.44 eV off against 0.38, though 70% of those measured at 0.2 eV or more had the right sign. The works were compared with those of 62 pairs, mostly from liquid drops on ceramics or glass and then raised by 28% (the median by which the solid metals' calculated surface energies exceed their liquids' measured surface tensions), and were 0.76 J/m² too high on average, most of all on nitrides, SiC and diamond, and their differences were worse than predicting none (1.04 against 0.54 J/m²). The dipole is unchecked. Where two metals' barriers were calculated to differ by 0.65 eV or more, the measured difference was typically a third of that, so a ranking of metals is the calculation's, and may not hold in real contacts. The 25 electron barriers that were calculated at 0.6 eV or less, with 1.5 eV or more for holes, were 0.5 eV too low on average. About a fifth of the library was added after this comparison: most of its magnets, ordered alloys and semimetals, every crystal of over 24 atoms, and those with Pr, Nd or a noble gas. Eleven electron barriers with those metals, seven of them Cr's, were then 0.77 eV off, or 0.43 without Cr on BN, which was 2.2 eV too low. Three more were stopped unfinished.", "properties": {"electron barrier": {"bar": "missed, with an error in a change of substrate of 0.63 eV, against a bar of 0.40 and 1.31 for predicting no change", "least_change_taken_as_resolved": "0.65 eV"}, "hole barrier": {"bar": "missed, with an error in a change of substrate of 0.80 eV, against a bar of 0.40 and 1.71 for predicting no change", "least_change_taken_as_resolved": "0.8 eV"}}, "failed": {"a barrier's change between two metals on one substrate": "an error of 0.44 eV, against a bar of 0.40 and 0.38 for predicting no change", "work of separation": "an error in a change of 1.04 J/m², against a bar of 0.45 and 0.54 for predicting no change"}}, "known_limit": "Against measurements of liquid metals on crystals with a gap, this method's works of separation did worse than predicting no change. They are those of ideal, clean faces, and can be many times the measured ones, above all on diamond, SiC and nitrides.", "warnings": ["Nothing tests how far the two crystals would react in time, or whether this interface could be grown. Other faces, endings or oxygen contents can give very different values."], "caution": "Some of these results are doubtful; see the notes after them.", "substrate": {"formula": "BaAl2Te4", "space_group": "P4/nbm", "lattice_lengths_A": [8.543, 8.543, 6.718], "face": "(100)", "cells_in_the_ending": 1, "outer_planes_before_relaxing": "Te₂, BaAl₂ at 1.4 Å, Te₂ at 2.9 Å", "on_the_relaxed_bare_face": "each element's outermost atom lies at a depth of 0.0 Å for Te, 1.4 Å for Al and 1.6 Å for Ba", "hse06_gap_eV": 2.01, "r2scan_rvv10_gap_without_spin_orbit_coupling_eV": 1.94, "spin_orbit_coupling_included": true, "bare_ionisation_energy_eV": 5.72, "bare_electron_affinity_eV": 3.7}, "film": {"formula": "PtSn", "space_group": "P6_3/mmc", "lattice_lengths_A": [4.128, 4.128, 5.466], "face": "(10-11)", "cells_in_the_ending": 1, "outer_planes_before_relaxing": "Pt, PtSn at 1.4 Å, Sn at 1.7 Å, Pt at 3.0 Å", "on_the_relaxed_bare_face": "each element's outermost atom lies at a depth of 0.0 Å for Pt and 0.8 Å for Sn", "note": "The lattice lengths are the unstrained crystal's, and the bare levels the strained film's.", "bare_work_function_eV": 4.94}, "fit": "4 cells of PtSn(10-11) on 2 of BaAl₂Te₄(100), with [1-210] along [010], in 114.8 Å² and 134 atoms; the film is strained by +3.5% and +2.9% in the plane and −2.7% along its normal", "values": {"electron_barrier_eV": 0.67, "hole_barrier_eV": 1.34, "work_of_separation_J_per_m2": 0.93, "shortest_distance_across_A": 2.5, "interface_dipole_eV": 0.56}, "standard_errors": {}, "definitions": {"electron_barrier_eV": "The substrate's conduction edge less the Fermi level.", "hole_barrier_eV": "The Fermi level less the substrate's valence edge.", "work_of_separation_J_per_m2": "The energy to part the interface into two relaxed slabs, with the film still strained.", "shortest_distance_across_A": "The shortest distance between an atom of the substrate and one of the film.", "interface_dipole_eV": "How far joining raises the film's levels against the substrate's, from where a common vacuum level puts them."}, "search": ["the learned potential PET-MAD, with D3's dispersion, relaxed 32 placings of 2 pairs of endings, and has a work of separation of 0.96 J/m² for this one", "BaAl₂Te₄ ends, before relaxing and in one cell of its face, in Te₂, BaAl₂ at 1.4 Å, Te₂ at 2.9 Å", "PtSn ends, before relaxing and in one cell of its face, in Pt, PtSn at 1.4 Å, Sn at 1.7 Å, Pt at 3.0 Å"], "other_endings": ["in the same DFT with PtSn ending in PtSn, Sn at 0.5 Å, Pt at 1.7 Å, PtSn at 3.1 Å, which ranks 0.49 J/m² behind: electron barrier 0.40 eV, hole barrier 1.61 eV, dipole +0.33 eV and work of separation 0.44 J/m², with a bare work function of 4.44 eV for PtSn and Pt–Te nearest across (its joined cell's furthest atom, of Ba, moved 0.49 Å)"], "bonding": "shortest distance across 2.50 Å (Pt–Al, the film's atom first); contacts within 1.17 times their covalent radii and 0.7 Å of both atoms' shortest: Pt–Al 2.6 per nm² at 2.50–2.61 Å, Pt–Te 6.1 per nm² at 2.68–2.85 Å, Sn–Te 0.9 per nm² at 2.91 Å, Pt–Ba 0.9 per nm² at 3.13 Å", "structure": {"cell_A": [[0.0, 8.543, 0.0], [-13.435, 0.0, 0.0], [0.0, 0.0, 44.8]], "symbols": "Te Te Ba Al Al Te Te Te Te Ba Al Al Te Te Te Te Ba Al Al Te Te Te Te Ba Al Al Te Te Te Te Ba Al Al Te Te Te Te Ba Al Al Te Te Te Te Ba Al Al Te Te Te Te Ba Al Al Te Te Te Te Ba Al Al Te Te Te Te Ba Al Al Te Te Sn Pt Sn Pt Sn Pt Sn Pt Sn Pt Sn Pt Sn Pt Sn Pt Sn Pt Sn Pt Sn Pt Sn Pt Sn Pt Sn Pt Sn Pt Sn Pt Sn Pt Sn Pt Sn Pt Sn Pt Sn Pt Sn Pt Sn Pt Sn Pt Sn Pt Sn Pt Sn Pt Sn Pt Sn Pt Sn Pt Sn Pt Sn Pt", "substrate_atoms": 70, "positions_from_the_learned_potential_A": [[-1.68, 5.76, 6.75], [-5.04, 2.79, 6.76], [-6.72, 8.54, 8.36], [-6.72, 4.27, 8.12], [-3.36, 4.28, 8.14], [-5.04, 5.7, 9.6], [-1.68, 2.84, 9.6], [-1.69, 7.1, 11.06], [-5.02, 1.44, 11.07], [-6.72, 4.27, 12.49], [-6.72, 0.0, 12.49], [-3.36, 0.0, 12.49], [-5.03, 7.11, 13.92], [-1.69, 1.44, 13.92], [-1.69, 5.71, 15.32], [-5.03, 2.84, 15.32], [-6.72, 0.0, 16.76], [-6.72, 4.27, 16.76], [-3.36, 4.27, 16.76], [-5.03, 5.71, 18.2], [-1.69, 2.84, 18.2], [-1.69, 7.11, 19.6], [-5.03, 1.44, 19.6], [-6.72, 4.27, 21.03], [-6.72, 0.0, 21.03], [-3.36, 0.0, 21.03], [-5.01, 7.13, 22.51], [-1.69, 1.45, 22.45], [-1.4, 5.28, 24.59], [-5.07, 2.86, 23.82], [-6.75, 0.12, 25.31], [-6.8, 4.16, 25.32], [-3.39, 3.99, 25.52], [-5.15, 5.75, 26.65], [-2.51, 1.73, 26.63], [-8.39, 5.76, 6.75], [-11.76, 2.79, 6.76], [-0.0, 8.54, 8.36], [-0.0, 4.27, 8.12], [-10.08, 4.28, 8.14], [-11.75, 5.7, 9.6], [-8.4, 2.84, 9.6], [-8.41, 7.1, 11.06], [-11.74, 1.44, 11.07], [0.0, 4.27, 12.49], [0.0, 0.0, 12.49], [-10.08, 0.0, 12.49], [-11.75, 7.11, 13.92], [-8.41, 1.44, 13.92], [-8.41, 5.71, 15.32], [-11.75, 2.84, 15.32], [0.0, 0.0, 16.76], [0.0, 4.27, 16.76], [-10.08, 4.27, 16.76], [-11.75, 5.71, 18.2], [-8.41, 2.84, 18.2], [-8.41, 7.11, 19.6], [-11.75, 1.44, 19.6], [0.0, 4.27, 21.03], [0.0, 0.0, 21.03], [-10.08, 0.0, 21.03], [-11.74, 7.07, 22.43], [-8.42, 1.44, 22.47], [-8.27, 5.75, 23.79], [-11.82, 2.9, 23.96], [-13.43, 8.49, 25.14], [-13.19, 3.73, 26.26], [-10.13, 4.46, 25.03], [-11.09, 6.44, 26.42], [-8.8, 2.76, 26.55], [-1.4, 7.91, 38.05], [-3.11, 1.5, 37.87], [-4.75, 7.91, 37.77], [-0.53, 1.5, 36.63], [-3.18, 1.51, 35.26], [-5.0, 7.91, 35.05], [-0.11, 7.91, 34.89], [-2.63, 7.91, 33.63], [-5.2, 7.91, 32.4], [-0.27, 7.91, 32.15], [-2.02, 1.51, 31.98], [-4.61, 1.51, 30.86], [-0.42, 7.99, 29.37], [-2.33, 1.63, 29.34], [-3.93, 7.96, 29.19], [-13.42, 1.79, 27.8], [-8.12, 1.5, 38.05], [-9.83, 3.63, 37.87], [-11.47, 1.5, 37.77], [-7.25, 3.64, 36.63], [-9.9, 3.64, 35.26], [-11.72, 1.5, 35.05], [-6.82, 1.5, 34.89], [-9.35, 1.51, 33.63], [-11.88, 1.48, 32.35], [-7.01, 1.51, 32.17], [-8.79, 3.62, 31.93], [-11.37, 3.58, 30.74], [-7.05, 1.46, 29.44], [-9.04, 3.48, 29.23], [-11.01, 1.46, 28.95], [-6.48, 3.68, 27.9], [-1.4, 3.64, 38.05], [-3.11, 5.77, 37.87], [-4.75, 3.64, 37.77], [-0.53, 5.77, 36.63], [-3.18, 5.78, 35.26], [-5.0, 3.64, 35.05], [-0.11, 3.64, 34.89], [-2.63, 3.64, 33.63], [-5.19, 3.67, 32.39], [-0.25, 3.67, 32.22], [-2.06, 5.79, 31.99], [-4.57, 5.82, 30.8], [-0.49, 3.75, 29.55], [-2.19, 5.85, 29.29], [-4.15, 3.68, 29.23], [-13.2, 5.7, 27.86], [-8.12, 5.77, 38.05], [-9.83, 7.9, 37.87], [-11.47, 5.77, 37.77], [-7.25, 7.91, 36.63], [-9.9, 7.91, 35.26], [-11.72, 5.78, 35.05], [-6.82, 5.78, 34.89], [-9.35, 5.78, 33.63], [-11.89, 5.78, 32.37], [-6.98, 5.77, 32.21], [-8.81, 7.92, 31.95], [-11.35, 7.9, 30.7], [-7.36, 5.66, 29.58], [-8.98, 7.9, 29.26], [-10.73, 5.72, 29.24], [-6.36, 7.74, 28.26]], "relaxed_positions_A": [[-1.68, 5.76, 6.75], [-5.04, 2.79, 6.76], [-6.72, 8.54, 8.36], [-6.72, 4.27, 8.12], [-3.36, 4.28, 8.14], [-5.04, 5.7, 9.6], [-1.68, 2.84, 9.6], [-1.69, 7.1, 11.06], [-5.02, 1.44, 11.07], [-6.72, 4.27, 12.49], [-6.72, 0.0, 12.49], [-3.36, 0.0, 12.49], [-5.03, 7.11, 13.92], [-1.69, 1.44, 13.92], [-1.69, 5.71, 15.32], [-5.03, 2.84, 15.32], [-6.72, 0.0, 16.76], [-6.72, 4.27, 16.76], [-3.36, 4.27, 16.76], [-5.03, 5.71, 18.2], [-1.69, 2.84, 18.2], [-1.69, 7.11, 19.6], [-5.03, 1.44, 19.6], [-6.72, 4.27, 21.03], [-6.72, 0.0, 21.03], [-3.36, 0.0, 21.03], [-5.01, 7.13, 22.49], [-1.69, 1.45, 22.45], [-1.43, 5.32, 24.54], [-5.09, 2.85, 23.86], [-6.78, 0.1, 25.34], [-6.82, 4.16, 25.35], [-3.4, 4.03, 25.51], [-5.17, 5.76, 26.67], [-2.46, 1.82, 26.63], [-8.39, 5.76, 6.75], [-11.76, 2.79, 6.76], [-0.0, 8.54, 8.36], [-0.0, 4.27, 8.12], [-10.08, 4.28, 8.14], [-11.75, 5.7, 9.6], [-8.4, 2.84, 9.6], [-8.41, 7.1, 11.06], [-11.74, 1.44, 11.07], [0.0, 4.27, 12.49], [0.0, 0.0, 12.49], [-10.08, 0.0, 12.49], [-11.75, 7.11, 13.92], [-8.41, 1.44, 13.92], [-8.41, 5.71, 15.32], [-11.75, 2.84, 15.32], [0.0, 0.0, 16.76], [0.0, 4.27, 16.76], [-10.08, 4.27, 16.76], [-11.75, 5.71, 18.2], [-8.41, 2.84, 18.2], [-8.41, 7.11, 19.6], [-11.75, 1.44, 19.6], [0.0, 4.27, 21.03], [0.0, 0.0, 21.03], [-10.08, 0.0, 21.03], [-11.74, 7.07, 22.42], [-8.42, 1.44, 22.46], [-8.28, 5.74, 23.78], [-11.87, 2.91, 24.0], [-13.45, 8.46, 25.18], [-13.27, 3.76, 26.28], [-10.14, 4.47, 25.05], [-11.05, 6.47, 26.45], [-8.83, 2.75, 26.55], [-1.41, 7.9, 38.03], [-3.13, 1.49, 37.85], [-4.77, 7.9, 37.76], [-0.55, 1.49, 36.61], [-3.2, 1.5, 35.24], [-5.02, 7.9, 35.03], [-0.12, 7.9, 34.88], [-2.65, 7.9, 33.61], [-5.23, 7.89, 32.38], [-0.28, 7.89, 32.13], [-2.0, 1.5, 31.97], [-4.57, 1.5, 30.92], [-0.44, 7.99, 29.33], [-2.31, 1.61, 29.34], [-3.89, 7.97, 29.25], [-13.35, 1.79, 27.81], [-8.13, 1.49, 38.03], [-9.85, 3.62, 37.85], [-11.49, 1.49, 37.76], [-7.27, 3.63, 36.61], [-9.91, 3.63, 35.24], [-11.74, 1.5, 35.03], [-6.84, 1.5, 34.88], [-9.36, 1.5, 33.61], [-11.9, 1.48, 32.34], [-7.02, 1.51, 32.15], [-8.8, 3.61, 31.91], [-11.36, 3.59, 30.74], [-7.07, 1.48, 29.43], [-9.08, 3.48, 29.19], [-10.98, 1.45, 29.0], [-6.49, 3.65, 27.89], [-1.41, 3.63, 38.03], [-3.13, 5.76, 37.85], [-4.77, 3.63, 37.76], [-0.55, 5.77, 36.61], [-3.2, 5.77, 35.24], [-5.02, 3.63, 35.03], [-0.12, 3.63, 34.88], [-2.65, 3.63, 33.61], [-5.21, 3.68, 32.37], [-0.27, 3.67, 32.19], [-2.06, 5.79, 31.96], [-4.57, 5.81, 30.8], [-0.5, 3.74, 29.53], [-2.18, 5.84, 29.28], [-4.13, 3.65, 29.25], [-13.19, 5.7, 27.88], [-8.13, 5.76, 38.03], [-9.85, 7.9, 37.85], [-11.49, 5.76, 37.76], [-7.27, 7.9, 36.61], [-9.91, 7.9, 35.24], [-11.74, 5.77, 35.03], [-6.84, 5.77, 34.88], [-9.36, 5.77, 33.61], [-11.89, 5.77, 32.36], [-7.02, 5.76, 32.15], [-8.8, 7.93, 31.93], [-11.35, 7.89, 30.72], [-7.41, 5.67, 29.53], [-8.97, 7.96, 29.27], [-10.68, 5.74, 29.24], [-6.33, 7.75, 28.31]], "largest_force_eV_per_A": 0.021}, "notes_on_the_results": {"warnings": ["The joined cell has rearranged, moving an atom of Te in BaAl₂Te₄ by 1.3 Å, and another search could end elsewhere.", "The crystals have begun to react or mix, and the values include that. These atoms have lost at least half of their shortest bonds to their own crystal, and are bonded to the other: 1 Te of BaAl₂Te₄ (from Al to Pt)."]}, "run_times": ["structure search with the learned potential PET-MAD and D3 (134 atoms): 196 s on 16 vCPUs (AMD EPYC).", "r²SCAN+rVV10 potentials and edges of a bulk crystal in our DFT code (14 atoms): 7 s on 16 vCPUs (AMD EPYC).", "HSE06 band edges of a bulk crystal in our DFT code (14 atoms): 13 s on 16 vCPUs (Intel Xeon).", "r²SCAN+rVV10 relaxation of a slab in our DFT code, 5 runs (64 to 134 atoms): 67 to 550 s each on 16 vCPUs (Intel Xeon).", "r²SCAN+rVV10 single point of a slab in our DFT code, 2 runs (134 atoms): 201 to 358 s each on 60 vCPUs (AMD EPYC, Intel Xeon).", "r²SCAN+rVV10 single point of a slab in our DFT code, 3 runs (64 to 70 atoms): 151 to 205 s each on 16 vCPUs (Intel Xeon)."]}